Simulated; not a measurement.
{"formula": "Fr2Al2Sb2O7", "space_group": "P-3m1", "property": "Bader charges", "method": {"name": "r²SCAN, with Bader's analysis of the density", "program": "our DFT code", "known_error": "In our tests on over 100 crystals, our DFT code's and VASP's mean charges of an element differed by 0.01 e in the median, and by about 0.3 e at most, in perchlorates, where our DFT code's match a calculation with all the electrons."}, "notes": ["Sites are numbered by element in the order of the structure's list, and are given only where an element's atoms differ by 0.05 e or more.", "A Bader charge is not an oxidation state: in a salt it's usually smaller, and in an alloy it also counts how the atoms share the space.", "Our own script averages the atoms' charges, and gives any maximum of the density on a bond between two like atoms of a non-metal or metalloid to those atoms.", "The values leave out spin–orbit coupling.", "The remaining notes are on the crystal's structure and ground state.", "Nearly all the compounds of Fr from which the hull is built are copies of like elements' compounds, so a missing competing phase is likelier than usual.", "The gap in r²SCAN is typically 20 to 30% too narrow, by our tests."], "values": {"mean_charges_e": {"Fr": 0.88, "Al": 2.57, "Sb": 1.86, "O": -1.51}, "charges_of_unlike_sites_e": {"O1": -1.71, "O2": -1.48}, "mean_basin_volumes_Å3": {"Fr": 37.9, "Al": 3.6, "Sb": 26.1, "O": 18.1}}, "structure": {"cell": {"a": 5.739, "c": 9.33}, "sites": [["Fr", "2d", "1/3", "2/3", 0.3953], ["Al", "2c", 0, 0, 0.1829], ["Sb", "2d", "1/3", "2/3", 0.8592], ["O", "1a", 0, 0, 0], ["O", "6i", 0.1668, 0.8332, 0.7473]], "relaxed_in": "r²SCAN", "starting_structure": "a guess, made by putting other elements into another crystal's structure, with its cell estimated from like compounds, by learned potentials and a fit to DFT's volumes"}, "ground_state": {"method": "r²SCAN", "program": "our DFT code", "energy_above_hull_meV_per_atom": 0, "magnetic_order": "none"}, "run_times": {"this_property": ["Our DFT code, r²SCAN single point with Bader charges (13 atoms, 196 k-points): 22 s on 4 vCPUs (Intel Xeon)."]}}